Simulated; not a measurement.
{"reaction": "SiCl3CH3 + Al(CH3)3 → SiCl2(CH3)2 + Al(CH3)2Cl", "what": "Exchange of ligands in the gas: Cl on Si changes places with CH3 on the Al of Al(CH3)3.", "about": "One reaction of two uncharged molecules in the gas. The first is a precursor for atomic layer or chemical vapour deposition, a fragment of one or the product of its earlier exchanges, and the other a co-reactant, etchant, by-product or radical that it may meet. Such reactions run where doses overlap, and are only analogues of those on a surface. The reaction was listed by rule, so the same pair may react faster in another way, and its molecules may never have been made. Each is taken as a monomer, though some, such as BH3 and many of Al's, dimerise. Formulas show which atoms are joined, and no multiple bonds.", "method": {"program": "PySCF 2.15.1, in Gaussian basis sets with density fitting. Elements beyond Kr have scalar-relativistic core potentials, and lighter ones no relativity.", "search": "The learned potential OrbMol-v2 searched each molecule's shapes, conformers and spins. It sought the path from random guesses with the bonds half made, and by drawing the free molecules together, and followed each saddle down on both sides. Isomers of one complex are taken to interconvert freely.", "structures": "The lowest few forms of each molecule and the lowest path's saddles were relaxed in ωB97X-D3(BJ), in def2-TZVP with def2-SVP on C and H. So were that path's intermediates, and the reactants' complex and the deepest one where the potential binds them by over 34 kJ/mol, in one whole spin. That functional also gave the harmonic vibrations (by finite differences), the dipoles, the Mayer bond orders and the Hirshfeld charges, whose free atoms are spherical, spin-restricted Hartree–Fock ones.", "energies": "Single points on those structures in def2-TZVPD, with no counterpoise correction. ωB97M-V is the main method, and each molecule has the spin that is lowest in it. Open shells are unrestricted, and so is a singlet saddle, pair's complex or molecule with a partly filled d shell, where ωB97X-D3(BJ) finds that lower. Those states were tested for stability only in that functional, from which the others start. The d⁰ molecules of Cr, Ru and Os were tested too, unless a doubt says otherwise, but are taken as open shells only where all four functionals prefer that by 8 kJ/mol or more, since exact exchange favours it. Other singlet molecules are restricted and untested. r²SCAN has no exact exchange, and usually puts barriers too low. Spin–orbit coupling is left out, but for the levels of free O, OH and halogen atoms, which are from separate first-order PBE0 runs in our DFT code.", "CCSD(T)": "On restricted Hartree–Fock orbitals with a frozen core, in def2-TZVPP, plus MP2's change on going to def2-QZVPP. It isn't extrapolated to a complete basis. Transition metals' outer s and p shells, and the d shells of Ga to Br and In to I, are correlated in these valence bases with no counterpoise correction, which overbinds their saddles and complexes (by up to 26 kJ/mol, or 39%, in a few tests in MP2).", "thermal_terms": "Ideal gases at 1 bar, of rigid rotors with unscaled harmonic vibrations, each in one conformer. The entropy of modes under about 100 cm⁻¹ is damped by Grimme's formula. All the methods share these terms.", "rates": "Transition-state theory from the free reactants over each saddle, with Eckart's tunnelling. That is in series with their meeting, as hard spheres 5 Å across, and with the products' parting, by detailed balance with such a meeting (or for a single product, with its falling apart at kT/h). They're forward rates, in the limit of high pressure, with any complex in a steady state. An error of 10 kJ/mol changes one eightfold at 300 °C. The shared entropies' error can be tenfold too, and isn't in the spread."}, "known_errors": ["Against measurements on small molecules, ωB97M-V missed three of our five marks. Its reaction enthalpies are off by 7 kJ/mol on average (8%) in 27 cases with no transition metal, which passed, and by 20 (24%) in 14 with one, which missed. Its 16 rates of abstraction are off threefold on average, which passed. Its 12 other rates are off twentyfold, and their changes between like cases by 106%, which missed. The worst are its only two of transition metals: Ti(NMe2)4 with NH3 is ten million times too slow, for no known reason, and Fe(CO)4 with H2, which changes spin, 20,000 times too fast. Its 20 activation energies are off by 7 kJ/mol (42%), which missed. In that order CCSD(T), which lacks that Ti case, is off by 6%, 16%, elevenfold, eightfold and 21%. Four more cases have no calculated rate. Nearly all the rates are of silanes and germanes, and none is of Mo, W, Ru, Rh or Ir, nor of an exchange between centres, a silylation, an addition to an oxo or a transfer of O.", "In 47 random cases with a rate, most of them small, a separate search from other random starts gave one over ten times higher in 1 (2%), by 300,000 times, and over ten times lower in 2.", "DFT refines only the potential's lowest saddle for a stage, unless that fails. "], "molecules": {"SiCl3CH3": {"spin": "singlet", "reacting_bonds": ["Si–Cl 2.04 Å, order 1.21"], "charges_e": ["Si +0.36"], "dipole_D": 2.03, "symmetry_number": 3}, "Al(CH3)3": {"spin": "singlet", "reacting_bonds": ["Al–C 1.96 Å, order 1.05"], "dipole_D": 0.01, "symmetry_number": 6}, "SiCl2(CH3)2": {"spin": "singlet", "reacting_bonds": ["Si–C 1.85 Å, order 1.16"], "charges_e": ["Si +0.38"], "dipole_D": 2.48, "symmetry_number": 2}, "Al(CH3)2Cl": {"spin": "singlet", "reacting_bonds": ["Al–Cl 2.11 Å, order 1.14"], "charges_e": ["Al +0.58"], "dipole_D": 2.18, "symmetry_number": 2}}, "reaction_enthalpy_at_298_K_kJ_mol": {"ωB97M-V": -88.8, "PW6B95-D3(BJ)": -88.6, "PBE0-D3(BJ)": -89.2, "r²SCAN-D4": -89.9, "CCSD(T)": -90.4, "range": "1.8 kJ/mol, 2% of their mean size", "signs": "agree"}, "of_which_zero_point_kJ_mol": 4.7, "reaction_entropy_at_298_K_J_mol_K": 5.6, "ωB97M-V_reaction_free_energy_at_1_bar_kJ_mol": {"100 °C": -91.2, "200 °C": -92.1, "300 °C": -93.1, "400 °C": -94.1}, "paths": [{"whole_spin": "singlet", "tries": 128, "path": "The lowest found. A lower one may exist.", "stages": [{"saddle_between": "the reactants' complex and the products' complex, by descents on the potential, whose saddle is like this one", "imaginary_mode_cm-1": "80i", "enthalpy_over_the_free_reactants_at_298_K_kJ_mol": {"ωB97M-V": 76.2, "PW6B95-D3(BJ)": 68.5, "PBE0-D3(BJ)": 67.6, "r²SCAN-D4": 72.0, "CCSD(T)": 83.3, "range": "15.7 kJ/mol, 21% of their mean size", "signs": "agree"}, "of_which_zero_point_kJ_mol": 9.8, "entropy_at_298_K_J_mol_K": -190.8, "parting": ["Si–Cl 2.22 Å, order 0.75", "Al–C 2.11 Å, order 0.54"], "forming": ["Si–C 2.17 Å, order 0.67", "Al–Cl 2.28 Å, order 0.60"], "charge_on_the_first_reactants_atoms_e": -0.04, "structure_Å": "C 0.00 0.00 0.00; H 1.09 0.09 -0.12; H -0.48 0.97 -0.21; H -0.34 -0.74 -0.74; Si -0.33 -0.73 1.68; Cl -1.89 -2.03 2.16; Cl 1.06 -2.35 1.44; Cl 1.01 0.06 3.26; Al -0.94 0.98 4.00; C -0.66 2.88 4.29; H -0.08 3.35 3.47; H -1.62 3.42 4.37; H -0.11 3.06 5.23; C -1.75 0.88 2.06; H -2.60 1.00 2.77; H -2.30 0.43 1.22; H -1.42 1.87 1.73; C -1.72 -0.23 5.30; H -1.26 -0.07 6.29; H -2.81 -0.05 5.42; H -1.60 -1.29 5.03"}], "lowest_complexes_found": [{"what": "the products' complex", "enthalpy_over_the_free_reactants_at_298_K_kJ_mol": {"ωB97M-V": -130.8, "PW6B95-D3(BJ)": -131.7, "PBE0-D3(BJ)": -132.6, "r²SCAN-D4": -130.3, "range": "2.3 kJ/mol, 2% of their mean size", "signs": "agree"}, "entropy_at_298_K_J_mol_K": -161.3, "parting": ["Si–Cl 3.72 Å, order 0.03", "Al–C 3.93 Å, order 0.00"], "forming": ["Si–C 1.84 Å, order 1.19", "Al–Cl 2.15 Å, order 1.00"], "other_bonds_between_the_two": ["Cl–Al 2.54 Å, order 0.35"], "charge_on_the_first_reactants_atoms_e": -0.01}]}], "rates": {"°C": [100, 200, 300, 400], "log10_rate_constant_cm3_per_molecule_and_s": {"ωB97M-V": [-27.0, -24.6, -23.0, -21.8], "PW6B95-D3(BJ)": [-26.0, -23.8, -22.3, -21.2], "PBE0-D3(BJ)": [-25.8, -23.7, -22.2, -21.1], "r²SCAN-D4": [-26.5, -24.1, -22.6, -21.5], "CCSD(T)": [-28.0, -25.4, -23.6, -22.4], "range": [2.2, 1.7, 1.4, 1.3]}, "ωB97M-V_log10_chance_per_collision": [-17.5, -15.2, -13.6, -12.4], "ωB97M-V_limited_at_300_°C_by": "a saddle", "ωB97M-V_tunnelling_factor_at_the_highest_saddle": [1.0, 1.0, 1.0, 1.0]}, "run_times": ["search over shapes, conformers and spins, with the learned potential OrbMol-v2, 4 runs (8 to 13 atoms): 11 to 28 s each on 4 vCPUs (AMD EPYC).", "ωB97X-D3(BJ) relaxations and vibrations, and single points in four functionals, in PySCF, 2 runs (8 to 11 atoms): 155 to 169 s each on 8 vCPUs (AMD EPYC, Intel Xeon).", "ωB97X-D3(BJ) relaxations and vibrations, and single points in four functionals, in PySCF, 2 runs (10 to 13 atoms): 141 to 320 s each on 4 vCPUs (AMD EPYC).", "search for a reaction's path, with the learned potential OrbMol-v2, 2 runs (21 atoms): 619 to 691 s each on 16 vCPUs (AMD EPYC).", "ωB97X-D3(BJ) saddle search and vibrations, and single points in four functionals, in PySCF (21 atoms): 1,287 s on 16 vCPUs (AMD EPYC).", "ωB97X-D3(BJ) relaxation of a complex, its vibrations, and single points in four functionals, in PySCF (21 atoms): 1,386 s on 16 vCPUs (Intel Xeon).", "CCSD(T) in a triple-zeta basis, and MP2 in that and a quadruple-zeta one, in PySCF (21 atoms): 7,299 s on 32 vCPUs (AMD EPYC).", "CCSD(T) in a triple-zeta basis, and MP2 in that and a quadruple-zeta one, in PySCF, 4 runs (8 to 13 atoms): 167 to 628 s each on 8 vCPUs (AMD EPYC)."]}